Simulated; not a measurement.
{"series": "Adsorption of N2 on the hydroxylated (100) faces of Si and Ge", "what_changes": "the share of Ge", "about": "These values are gathered from the members' own records, and the series may have further members that aren't given here. A pair of members is compared in the methods that have both. The methods disagree on it if two put it in opposite orders, each by more than any stated margin, and it's otherwise too close to tell if one is within that margin. Signs are counted likewise. A percentage is null where the mean size is within the margin. Agreement between methods doesn't show that they're right.", "quantities": [{"quantity": "adsorption energy, in eV", "methods_and_checks": ["Plane-wave PAW DFT, with one adsorbate in a periodic slab's cell. A learned potential proposed the poses, r²SCAN+rVV10 relaxed the best, and the other functionals took its lowest structure, which they relaxed again on metals and left as it was elsewhere, so another form may be lower in them. Each value is for the lowest structure found in which the adsorbate stays whole, counted from the clean slab and the free adsorbate, and is negative for binding. A member that reacted in every start, or in effect in its lowest structure, is missing. Reactions weren't searched for and no barrier was calculated, so a member with no remark on a lower product may be only metastable too. Members can also differ in their cell, as each one's coverage shows, and unlike surfaces in their slab's thickness and in how fully they're ended."], "members": [{"member": "Si(100)-(2×1), with one OH and one H on each dimer, and every OH on the same side of the row", "note": "0.8 per nm²; hydrogen-bonded; counted from a metastable form of the clean slab; its class is unchecked against measurements", "r²SCAN+rVV10": -0.13, "rev-vdW-DF2": -0.13, "RPBE-D3": -0.13, "HSE06-D3": -0.15, "ωB97M-V": -0.14}, {"member": "Si₀.₅Ge₀.₅(100), with OH on each dimer's Si and H on its Ge, on alternate sides of the row", "note": "0.8 per nm²; hydrogen-bonded; its class is unchecked against measurements", "r²SCAN+rVV10": -0.15, "rev-vdW-DF2": -0.15, "RPBE-D3": -0.14, "HSE06-D3": -0.17, "ωB97M-V": -0.15}, {"member": "Ge(100)-(2×1), with one OH and one H on each dimer, and every OH on the same side of the row", "note": "0.8 per nm²; hydrogen-bonded; its class is unchecked against measurements", "r²SCAN+rVV10": -0.15, "rev-vdW-DF2": -0.14, "RPBE-D3": -0.14, "HSE06-D3": -0.15, "ωB97M-V": -0.14}], "agreement": {"margin": 0.05, "all methods": {"on_each_member's_sign": {"agree": 3, "disagree": 0}, "on_each_pair's_order": {"agree": 0, "disagree": 0, "too_close_to_tell": 3}}, "rev-vdW-DF2 against r²SCAN+rVV10": {"on_each_member's_sign": {"agree": 3, "disagree": 0}, "on_each_pair's_order": {"agree": 0, "disagree": 0, "too_close_to_tell": 3}, "mean_difference": 0.00333, "mean_absolute_difference_as_percent_of_the_mean_size": 2.3, "mean_absolute_difference_in_changes_between_members_as_percent_of_their_mean_size": null}, "RPBE-D3 against r²SCAN+rVV10": {"on_each_member's_sign": {"agree": 3, "disagree": 0}, "on_each_pair's_order": {"agree": 0, "disagree": 0, "too_close_to_tell": 3}, "mean_difference": 0.00667, "mean_absolute_difference_as_percent_of_the_mean_size": 4.7, "mean_absolute_difference_in_changes_between_members_as_percent_of_their_mean_size": null}, "HSE06-D3 against r²SCAN+rVV10": {"on_each_member's_sign": {"agree": 3, "disagree": 0}, "on_each_pair's_order": {"agree": 0, "disagree": 0, "too_close_to_tell": 3}, "mean_difference": -0.0133, "mean_absolute_difference_as_percent_of_the_mean_size": 9.3, "mean_absolute_difference_in_changes_between_members_as_percent_of_their_mean_size": null}, "ωB97M-V against r²SCAN+rVV10": {"on_each_member's_sign": {"agree": 3, "disagree": 0}, "on_each_pair's_order": {"agree": 0, "disagree": 0, "too_close_to_tell": 3}, "mean_difference": 0.0, "mean_absolute_difference_as_percent_of_the_mean_size": 4.7, "mean_absolute_difference_in_changes_between_members_as_percent_of_their_mean_size": null}}}]}